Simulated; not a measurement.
{"series": "The size of Mo on a site of Ga in crystals with a gap, at the charge +2", "what_changes": "the host", "about": "These values are gathered from the members' own records, and the series may have further members that aren't given here. A pair of members is compared in the methods that have both. The methods disagree on it if two put it in opposite orders, each by more than any stated margin, and it's otherwise too close to tell if one is within that margin. Signs are counted likewise. A percentage is null where the mean size is within the margin. Agreement between methods doesn't show that they're right.", "quantities": [{"quantity": "the relaxation volume with the Fermi level tied to the conduction band's edge, in Å³", "methods_and_checks": ["Plane-wave PAW DFT, from supercells' stresses, with each method on its own lattice. Against measurements, and as a share of their mean size, HSE06 missed the volumes of 12 dopants in Si, Ge, GaAs and diamond by 20% on average, the pressure shifts of 16 levels in Si, Ge, GaAs and InP by 19%, and the traceless dipoles of 6 defects in Si and diamond by 26%, with every clear sign right. Most of those levels' shifts are largely the band's own. No other host was checked, and so no oxide or nitride."], "members": [{"member": "wurtzite GaN", "HSE06": 17.7, "DD-r²SCAN": 17.5, "r²SCAN": 17.5}, {"member": "β-Ga2O3", "HSE06": 19.1, "DD-r²SCAN": 18.7, "r²SCAN": 18.7}], "agreement": {"margin": 0.7, "all methods": {"on_each_member's_sign": {"agree": 2, "disagree": 0}, "on_each_pair's_order": {"agree": 1, "disagree": 0}}, "DD-r²SCAN against HSE06": {"on_each_member's_sign": {"agree": 2, "disagree": 0}, "on_each_pair's_order": {"agree": 1, "disagree": 0}, "mean_difference": -0.3, "mean_absolute_difference_as_percent_of_the_mean_size": 1.6, "mean_absolute_difference_in_changes_between_members_as_percent_of_their_mean_size": 14.3}, "r²SCAN against HSE06": {"on_each_member's_sign": {"agree": 2, "disagree": 0}, "on_each_pair's_order": {"agree": 1, "disagree": 0}, "mean_difference": -0.3, "mean_absolute_difference_as_percent_of_the_mean_size": 1.6, "mean_absolute_difference_in_changes_between_members_as_percent_of_their_mean_size": 14.3}}}]}